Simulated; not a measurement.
{"series": "Adsorption of compounds of Ge on hydroxylated α-Al₂O₃(0001), with 15.3 bridging OH per nm²", "what_changes": "the ligands", "about": "These values are gathered from the members' own records, and the series may have further members that aren't given here. A pair of members is compared in the methods that have both. The methods disagree on it if two put it in opposite orders, each by more than any stated margin, and it's otherwise too close to tell if one is within that margin. Signs are counted likewise. A percentage is null where the mean size is within the margin. Agreement between methods doesn't show that they're right.", "quantities": [{"quantity": "adsorption energy, in eV", "methods_and_checks": ["Plane-wave PAW DFT, with one adsorbate in a periodic slab's cell. A learned potential proposed the poses, r²SCAN+rVV10 relaxed the best, and the other functionals took its lowest structure, which they relaxed again on metals and left as it was elsewhere, so another form may be lower in them. Each value is for the lowest structure found in which the adsorbate stays whole, counted from the clean slab and the free adsorbate, and is negative for binding. A member that reacted in every start, or in effect in its lowest structure, is missing. Reactions weren't searched for and no barrier was calculated, so a member with no remark on a lower product may be only metastable too. Members can also differ in their cell, as each one's coverage shows, and unlike surfaces in their slab's thickness and in how fully they're ended."], "members": [{"member": "GeH4", "note": "0.7 per nm²; no bond to the surface; its class is unchecked against measurements", "r²SCAN+rVV10": -0.28, "rev-vdW-DF2": -0.25, "RPBE-D3": -0.32, "HSE06-D3": -0.36, "ωB97M-V": -0.32}, {"member": "GeF4", "note": "0.7 per nm²; Ge bonded to the surface's O at 1.75 Å, hydrogen-bonded, with 1 O–H bond of the slab opened; its class is unchecked against measurements", "r²SCAN+rVV10": -1.6, "rev-vdW-DF2": -1.37, "RPBE-D3": -1.11, "HSE06-D3": -1.49, "ωB97M-V": -1.5}, {"member": "GeCl4", "note": "0.7 per nm²; hydrogen-bonded; its class is unchecked against measurements", "r²SCAN+rVV10": -0.49, "rev-vdW-DF2": -0.43, "RPBE-D3": -0.52, "HSE06-D3": -0.61, "ωB97M-V": -0.53}, {"member": "GeBr4", "note": "0.7 per nm²; hydrogen-bonded; its class is unchecked against measurements", "r²SCAN+rVV10": -0.54, "rev-vdW-DF2": -0.48, "RPBE-D3": -0.6, "HSE06-D3": -0.74, "ωB97M-V": -0.59}, {"member": "GeMe4", "note": "0.7 per nm²; no bond to the surface; its class is unchecked against measurements", "r²SCAN+rVV10": -0.45, "rev-vdW-DF2": -0.39, "RPBE-D3": -0.53, "HSE06-D3": -0.55, "ωB97M-V": -0.49}, {"member": "Ge(OMe)4", "note": "0.7 per nm²; hydrogen-bonded; its class is unchecked against measurements", "r²SCAN+rVV10": -1.01, "rev-vdW-DF2": -0.87, "RPBE-D3": -0.94, "HSE06-D3": -1.03, "ωB97M-V": -1.04}, {"member": "GeEt4", "note": "0.7 per nm²; no bond to the surface; its class is unchecked against measurements", "r²SCAN+rVV10": -0.74, "rev-vdW-DF2": -0.62, "RPBE-D3": -0.79, "HSE06-D3": -0.83, "ωB97M-V": -0.81}, {"member": "Ge(OEt)4", "note": "0.7 per nm²; Ge bonded to the surface's O at 1.90 Å, hydrogen-bonded; its class is unchecked against measurements", "r²SCAN+rVV10": -1.26, "rev-vdW-DF2": -1.11, "RPBE-D3": -1.11, "HSE06-D3": -1.31, "ωB97M-V": -1.26}, {"member": "Ge(NMe2)4", "note": "0.7 per nm²; hydrogen-bonded; its class is unchecked against measurements", "r²SCAN+rVV10": -0.99, "rev-vdW-DF2": -0.87, "RPBE-D3": -1.05, "HSE06-D3": -1.07, "ωB97M-V": -1.07}, {"member": "Ge(dmamp)2", "note": "0.7 per nm²; hydrogen-bonded; its class is unchecked against measurements", "r²SCAN+rVV10": -1.25, "rev-vdW-DF2": -1.11, "RPBE-D3": -1.32, "HSE06-D3": -1.43, "ωB97M-V": -1.38}], "agreement": {"margin": 0.05, "all methods": {"on_each_member's_sign": {"agree": 10, "disagree": 0}, "on_each_pair's_order": {"agree": 39, "disagree": 1, "too_close_to_tell": 5}}, "rev-vdW-DF2 against r²SCAN+rVV10": {"on_each_member's_sign": {"agree": 10, "disagree": 0}, "on_each_pair's_order": {"agree": 41, "disagree": 0, "too_close_to_tell": 4}, "mean_difference": 0.111, "mean_absolute_difference_as_percent_of_the_mean_size": 12.9, "mean_absolute_difference_in_changes_between_members_as_percent_of_their_mean_size": 13.3}, "RPBE-D3 against r²SCAN+rVV10": {"on_each_member's_sign": {"agree": 10, "disagree": 0}, "on_each_pair's_order": {"agree": 39, "disagree": 1, "too_close_to_tell": 5}, "mean_difference": 0.032, "mean_absolute_difference_as_percent_of_the_mean_size": 12.8, "mean_absolute_difference_in_changes_between_members_as_percent_of_their_mean_size": 32.2}, "HSE06-D3 against r²SCAN+rVV10": {"on_each_member's_sign": {"agree": 10, "disagree": 0}, "on_each_pair's_order": {"agree": 41, "disagree": 0, "too_close_to_tell": 4}, "mean_difference": -0.081, "mean_absolute_difference_as_percent_of_the_mean_size": 12.0, "mean_absolute_difference_in_changes_between_members_as_percent_of_their_mean_size": 18.8}, "ωB97M-V against r²SCAN+rVV10": {"on_each_member's_sign": {"agree": 10, "disagree": 0}, "on_each_pair's_order": {"agree": 41, "disagree": 0, "too_close_to_tell": 4}, "mean_difference": -0.038, "mean_absolute_difference_as_percent_of_the_mean_size": 6.7, "mean_absolute_difference_in_changes_between_members_as_percent_of_their_mean_size": 12.4}}}]}